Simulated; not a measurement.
{"material": "Cmcm ZrSi₂(010) on Fd-3m ZnGa₂O₄(100)", "family": "metals on semiconductors and insulators", "design": {"substrate": "ZnGa2O4", "film": "ZrSi2", "fit": 1}, "method": "One abrupt interface between two stoichiometric slabs in vacuum, at 0 K, with the film strained to the substrate. Indices are on the axes of each space group's standard setting. Each crystal was relaxed beforehand in r²SCAN+rVV10 in VASP. The learned potential PET-MAD ranked its faces and endings, and with D3 chose the arrangement, and but for magnetic metals and some other magnets set the film's thinning and inner displacements and each slab's far face, which DFT holds as they are. r²SCAN+rVV10 in our DFT code (PAW, 480 eV, dipole correction) relaxed up to 6 Å on each side of the interface, and the same atoms of each slab alone, for up to three pairs of endings. The values are those of the pair with the highest work of separation less the cost of its two cuts, which is the potential's less what the bare slabs gain in DFT. That pair's bare substrate is then looked up in a table, made once beforehand, of the slabs that this library's calculations relaxed for the same cut of that face. The lowest in the same cell and on the same k-mesh is taken, unless one on another mesh, or in a smaller cell that tiles this one, is clearly lower. Any with more paired anions is passed over. The table's slab is run as it stands, in this cell and on this k-mesh, and here it's 0.52 J/m² lower than the search's own. So the work of separation, the substrate's bare levels and the dipole are that slab's. The field that carries the joined cell's band edges to the interface is still fitted with the search's own slab. That pair's bare film is then compared, by its shape, with a table, made once beforehand, of the substrates that this library's calculations relaxed for the same cut of its face. Here the most like of them lies clearly above the lowest in a cell that tiles this one, of those with no more paired anions. So the film is also started from that lowest slab, strained to fit, and relaxed and run in the same way as the search's. It ends 0.08 J/m² lower, so the work of separation, the film's bare levels and the dipole are that film's. Band edges are those of the unstrained bulk crystals in HSE06, plus any spin–orbit shift, lined up by the atoms' potentials in each slab's middle, and followed to the interface along any field there. The spin–orbit shifts of ZnGa₂O₄ are from r²SCAN in VASP. For ZnGa₂O₄, VASP's first run ended with a residual of over 0.02 in its density, so the shifts are a second's, which left the kinetic energy's density unmixed.", "check_against_measurements": {"summary": "The barriers were compared with published measurements on 249 pairs, whatever face was measured and with a pair's two barriers related by its measured gap, and were 0.45 eV off for electrons and 0.53 for holes (root mean square), with the largest misses on wide gaps. Their differences between two substrates under one metal beat predicting none, though for electrons only narrowly without the gaps of over 5 eV, but those between two metals on one substrate didn't: they were 0.44 eV off against 0.38, though 70% of those measured at 0.2 eV or more had the right sign. The works were compared with those of 62 pairs, mostly from liquid drops on ceramics or glass and then raised by 28% (the median by which the solid metals' calculated surface energies exceed their liquids' measured surface tensions), and were 0.76 J/m² too high on average, most of all on nitrides, SiC and diamond, and their differences were worse than predicting none (1.04 against 0.54 J/m²). The dipole is unchecked. Where two metals' barriers were calculated to differ by 0.65 eV or more, the measured difference was typically a third of that, so a ranking of metals is the calculation's, and may not hold in real contacts. The 25 electron barriers that were calculated at 0.6 eV or less, with 1.5 eV or more for holes, were 0.5 eV too low on average. About a fifth of the library was added after this comparison: most of its magnets, ordered alloys and semimetals, every crystal of over 24 atoms, and those with Pr, Nd or a noble gas. Eleven electron barriers with those metals, seven of them Cr's, were then 0.77 eV off, or 0.43 without Cr on BN, which was 2.2 eV too low. Three more were stopped unfinished.", "properties": {"electron barrier": {"bar": "missed, with an error in a change of substrate of 0.63 eV, against a bar of 0.40 and 1.31 for predicting no change", "least_change_taken_as_resolved": "0.65 eV"}, "hole barrier": {"bar": "missed, with an error in a change of substrate of 0.80 eV, against a bar of 0.40 and 1.71 for predicting no change", "least_change_taken_as_resolved": "0.8 eV"}}, "failed": {"a barrier's change between two metals on one substrate": "an error of 0.44 eV, against a bar of 0.40 and 0.38 for predicting no change", "work of separation": "an error in a change of 1.04 J/m², against a bar of 0.45 and 0.54 for predicting no change"}}, "known_limit": "Against measurements of liquid metals on crystals with a gap, this method's works of separation did worse than predicting no change. They are those of ideal, clean faces, and can be many times the measured ones, above all on diamond, SiC and nitrides. Our DFT code often warns that a k-mesh, which is shifted off Γ, lacks the crystal's symmetry. For 107 bulk crystals with that warning, the HSE06 gaps were within 0.1 eV of VASP's. Its effect on the slabs is untested.", "warnings": ["Nothing tests how far the two crystals would react in time, or whether this interface could be grown. Other faces, endings or oxygen contents can give very different values."], "caution": "Some of these results are doubtful; see the notes after them.", "substrate": {"formula": "ZnGa2O4", "space_group": "Fd-3m", "lattice_lengths_A": [8.322, 8.322, 8.322], "face": "(100)", "cells_in_the_ending": 1, "outer_planes_before_relaxing": "GaO₂, Zn at 1.1 Å, Ga₂O₄ at 2.2 Å (the cut goes through a plane of Ga₂O₄, and leaves it partly filled, with GaO₂)", "on_the_relaxed_bare_face": "each element's outermost atom lies at a depth of 0.0 Å for O, 1.1 Å for Ga and 1.4 Å for Zn", "hse06_gap_eV": 4.41, "r2scan_rvv10_gap_without_spin_orbit_coupling_eV": 3.2, "spin_orbit_coupling_included": true, "bare_ionisation_energy_eV": 8.93, "bare_electron_affinity_eV": 4.51}, "film": {"formula": "ZrSi2", "space_group": "Cmcm", "lattice_lengths_A": [3.682, 14.811, 3.664], "face": "(010)", "cells_in_the_ending": 1, "outer_planes_before_relaxing": "Zr, Si at 0.8 Å, Si at 2.3 Å", "on_the_relaxed_bare_face": "each element's outermost atom lies at a depth of 0.0 Å for Si and 0.9 Å for Zr", "note": "The lattice lengths are the unstrained crystal's, and the bare levels the strained film's.", "bare_work_function_eV": null}, "fit": "5 cells of ZrSi₂(010) on 2 of ZnGa₂O₄(100), with [201] along [001], in 69.3 Å² and 186 atoms; the film is strained by +1.6% and +1.1% in the plane and −0.8% along its normal", "values": {"electron_barrier_eV": 0.36, "hole_barrier_eV": 4.05, "work_of_separation_J_per_m2": 2.55, "shortest_distance_across_A": 1.98, "interface_dipole_eV": null}, "standard_errors": {"electron_barrier_eV": 0.2, "hole_barrier_eV": 0.2, "interface_dipole_eV": null}, "definitions": {"electron_barrier_eV": "The substrate's conduction edge less the Fermi level.", "hole_barrier_eV": "The Fermi level less the substrate's valence edge.", "work_of_separation_J_per_m2": "The energy to part the interface into two relaxed slabs, with the film still strained.", "shortest_distance_across_A": "The shortest distance between an atom of the substrate and one of the film.", "interface_dipole_eV": "How far joining raises the film's levels against the substrate's, from where a common vacuum level puts them.", "standard_errors": "Rough allowances for tied endings, a field in a slab, charge in r²SCAN's bands or a semimetal's gap on the k-mesh. They aren't statistical, and leave out the method's own error."}, "search": ["the learned potential PET-MAD, with D3's dispersion, relaxed 96 placings of 6 pairs of endings, and has a work of separation of 3.11 J/m² for this one, against its own bare slabs", "ZnGa₂O₄ ends, before relaxing and in one cell of its face, in GaO₂, Zn at 1.1 Å, Ga₂O₄ at 2.2 Å (the cut goes through a plane of Ga₂O₄, and leaves it partly filled, with GaO₂)", "ZrSi₂ ends, before relaxing and in one cell of its face, in Zr, Si at 0.8 Å, Si at 2.3 Å"], "other_endings": ["with ZnGa₂O₄ ending in another arrangement of the same planes, the search's own cells rank 0.65 J/m² behind in the same DFT, and that pair was taken no further", "with ZrSi₂ ending in Si, Zr at 0.8 Å, Si₂ at 2.9 Å, the search's own cells rank 0.77 J/m² behind in the same DFT, and that pair was taken no further"], "bonding": "shortest distance across 1.98 Å (Zr–O, the film's atom first); contacts within 1.17 times their covalent radii and 0.7 Å of both atoms' shortest: Zr–O 11.6 per nm² at 1.98–2.42 Å, Si–Zn 1.4 per nm² at 2.46 Å, Si–Ga 1.4 per nm² at 2.54 Å, Zr–Ga 1.4 per nm² at 2.85 Å", "structure": {"cell_A": [[5.885, 5.885, 0.0], [-5.885, 5.885, 0.0], [0.0, 0.0, 48.0]], "symbols": "O Ga O Zn O O Ga Ga O O Zn O O Ga Ga O O Zn O O Ga Ga O O Zn O O Ga Ga O O Zn O O Ga Ga O O Zn O O Ga Ga O O Zn O O Ga Ga O O Zn O O Ga Ga O O Zn O Ga O O Ga O Zn O O Ga Ga O O Zn O O Ga Ga O O Zn O O Ga Ga O O Zn O O Ga Ga O O Zn O O Ga Ga O O Zn O O Ga Ga O O Zn O O Ga Ga O O Zn O O Ga Ga O O Zn O Ga O Si Si Zr Si Si Zr Si Si Zr Si Si Zr Si Si Zr Si Si Zr Si Si Zr Si Si Zr Si Si Zr Si Si Zr Si Si Zr Si Si Zr Si Si Zr Si Si Zr Si Si Zr Si Si Zr Si Si Zr Si Si Zr Si Si Zr Si Si Zr", "substrate_atoms": 126, "positions_from_the_learned_potential_A": [[1.33, 3.34, 7.38], [-0.07, 4.23, 7.85], [-1.48, 5.25, 7.77], [2.41, 2.98, 8.85], [-0.05, 1.24, 9.7], [0.04, 4.49, 9.79], [-1.54, 5.88, 9.57], [-4.55, 5.91, 10.02], [2.82, 4.59, 9.93], [-3.04, 7.22, 9.79], [-0.01, 2.82, 10.85], [-4.29, 5.92, 11.89], [-1.64, 5.89, 11.73], [-2.92, 7.36, 11.88], [2.95, 4.43, 11.88], [-1.61, 8.83, 11.97], [1.62, 2.93, 11.97], [5.8, 5.88, 12.93], [2.94, 4.28, 13.86], [-2.94, 7.49, 13.86], [1.47, 2.94, 13.96], [-1.47, 8.83, 13.96], [0.0, 1.61, 14.05], [-0.0, 4.28, 14.05], [-2.94, 5.88, 15.0], [-1.34, 8.83, 15.94], [1.34, 2.94, 15.94], [-0.0, 4.41, 16.04], [0.0, 1.47, 16.04], [-4.55, 5.88, 16.13], [-1.34, 5.88, 16.13], [-2.94, 8.83, 17.08], [-0.0, 1.34, 18.02], [-0.0, 4.55, 18.02], [-1.47, 5.88, 18.12], [-4.41, 5.88, 18.12], [2.94, 4.55, 18.21], [-2.94, 7.22, 18.21], [0.0, 2.94, 19.16], [-4.28, 5.88, 20.11], [-1.61, 5.88, 20.11], [-2.94, 7.36, 20.2], [2.94, 4.41, 20.2], [-1.61, 8.83, 20.3], [1.61, 2.94, 20.3], [0.0, 11.71, 21.19], [2.94, 4.24, 22.18], [-2.93, 7.47, 22.2], [1.47, 2.9, 22.25], [-1.47, 8.8, 22.28], [-0.02, 1.58, 22.32], [0.03, 4.27, 22.39], [-2.9, 5.9, 23.36], [-1.38, 8.81, 24.3], [1.34, 2.82, 24.25], [0.11, 4.37, 24.34], [-0.05, 1.39, 24.21], [-4.62, 5.87, 24.51], [-1.23, 5.86, 24.56], [2.91, 2.95, 25.47], [0.08, 4.28, 26.32], [2.86, 5.52, 25.8], [-0.16, 7.5, 26.36], [1.33, 9.23, 7.38], [-0.07, 10.11, 7.85], [4.41, 5.25, 7.77], [2.41, 8.87, 8.85], [-0.05, 7.13, 9.7], [0.04, 10.37, 9.79], [4.34, 5.88, 9.57], [1.34, 5.91, 10.02], [-3.06, 4.59, 9.93], [2.85, 7.22, 9.79], [-0.01, 8.7, 10.85], [1.6, 5.92, 11.89], [4.25, 5.89, 11.73], [2.97, 7.36, 11.88], [-2.93, 4.43, 11.88], [-1.61, 2.94, 11.97], [1.62, 8.81, 11.97], [-0.08, 5.88, 12.93], [-2.94, 4.28, 13.86], [2.94, 7.49, 13.86], [1.47, 8.83, 13.96], [-1.47, 2.94, 13.96], [-0.0, 7.49, 14.05], [-0.0, 10.16, 14.05], [2.94, 5.88, 15.0], [-1.34, 2.94, 15.94], [1.34, 8.83, 15.94], [-0.0, 10.3, 16.04], [0.0, 7.36, 16.04], [1.34, 5.88, 16.13], [4.55, 5.88, 16.13], [2.94, 8.83, 17.08], [0.0, 7.22, 18.02], [-0.0, 10.43, 18.02], [4.41, 5.88, 18.12], [1.47, 5.88, 18.12], [-2.94, 4.55, 18.21], [2.94, 7.22, 18.21], [0.0, 8.83, 19.16], [1.61, 5.88, 20.11], [4.28, 5.88, 20.11], [2.94, 7.36, 20.2], [-2.94, 4.41, 20.2], [-1.61, 2.94, 20.3], [1.61, 8.83, 20.3], [-0.0, 5.89, 21.22], [-2.94, 4.3, 22.22], [2.94, 7.55, 22.17], [1.45, 8.87, 22.28], [-1.47, 2.98, 22.25], [0.01, 7.48, 22.41], [-0.04, 10.17, 22.42], [2.95, 5.9, 23.09], [-1.29, 2.9, 24.26], [1.31, 8.86, 24.28], [-0.12, 10.29, 24.43], [0.08, 7.35, 24.38], [1.44, 5.86, 24.42], [4.45, 5.88, 24.48], [-2.88, 3.14, 25.38], [0.04, 10.49, 26.5], [-3.92, 5.18, 26.3], [2.95, 7.32, 26.35], [-1.56, 6.85, 40.61], [3.16, 3.32, 40.62], [-3.32, 7.44, 38.46], [-0.97, 8.62, 37.74], [-3.91, 5.68, 36.19], [-1.56, 6.85, 35.41], [-2.14, 5.09, 33.28], [-3.32, 7.44, 33.28], [3.17, 3.3, 31.15], [-1.97, 6.9, 29.58], [-3.38, 7.35, 27.46], [-1.17, 5.78, 26.75], [-2.74, 3.32, 40.61], [-3.9, 5.67, 40.62], [1.38, 9.79, 38.46], [-2.15, 5.09, 37.74], [0.8, 8.03, 36.19], [-2.73, 3.32, 35.41], [2.56, 7.44, 33.28], [1.39, 9.8, 33.28], [-3.93, 5.7, 31.19], [-2.73, 3.34, 30.55], [1.56, 9.94, 28.98], [2.58, 7.48, 28.28], [1.97, 5.68, 40.61], [0.81, 8.03, 40.62], [0.21, 6.26, 38.46], [2.56, 7.44, 37.74], [-0.38, 4.5, 36.19], [1.97, 5.68, 35.41], [1.39, 3.91, 33.28], [0.21, 6.27, 33.28], [0.76, 8.02, 31.16], [1.99, 5.64, 30.53], [0.24, 6.25, 29.04], [1.35, 3.93, 27.98], [0.79, 2.15, 40.61], [-0.37, 4.5, 40.62], [-0.97, 2.73, 38.46], [1.38, 3.91, 37.74], [4.33, 6.85, 36.19], [0.8, 2.15, 35.41], [0.21, 0.38, 33.28], [-0.97, 2.73, 33.28], [-0.37, 4.5, 31.16], [0.89, 2.15, 30.22], [-1.0, 2.83, 28.94], [0.07, 0.35, 28.25], [-0.38, 10.39, 40.61], [4.34, 6.85, 40.62], [3.74, 5.09, 38.46], [0.21, 0.38, 37.74], [3.15, 3.32, 36.19], [-0.38, 10.38, 35.41], [-0.97, 8.62, 33.28], [3.74, 5.09, 33.28], [4.35, 6.86, 31.18], [-0.37, 10.37, 30.38], [3.66, 5.05, 28.92], [-0.71, 8.85, 27.86]], "relaxed_positions_A": [[1.33, 3.34, 7.38], [-0.07, 4.23, 7.85], [-1.48, 5.25, 7.77], [2.41, 2.98, 8.85], [-0.05, 1.24, 9.7], [0.04, 4.49, 9.79], [-1.54, 5.88, 9.57], [-4.55, 5.91, 10.02], [2.82, 4.59, 9.93], [-3.04, 7.22, 9.79], [-0.01, 2.82, 10.85], [-4.29, 5.92, 11.89], [-1.64, 5.89, 11.73], [-2.92, 7.36, 11.88], [2.95, 4.43, 11.88], [-1.61, 8.83, 11.97], [1.62, 2.93, 11.97], [5.8, 5.88, 12.93], [2.94, 4.28, 13.86], [-2.94, 7.49, 13.86], [1.47, 2.94, 13.96], [-1.47, 8.83, 13.96], [0.0, 1.61, 14.05], [0.0, 4.28, 14.05], [-2.94, 5.88, 15.0], [-1.34, 8.83, 15.94], [1.34, 2.94, 15.94], [0.0, 4.41, 16.04], [0.0, 1.47, 16.04], [-4.55, 5.88, 16.13], [-1.34, 5.88, 16.13], [-2.94, 8.83, 17.08], [0.0, 1.34, 18.02], [0.0, 4.55, 18.02], [-1.47, 5.88, 18.12], [-4.41, 5.88, 18.12], [2.94, 4.55, 18.21], [-2.94, 7.22, 18.21], [0.0, 2.94, 19.16], [-4.28, 5.88, 20.11], [-1.61, 5.88, 20.11], [-2.94, 7.36, 20.2], [2.94, 4.41, 20.2], [-1.61, 8.83, 20.3], [1.61, 2.94, 20.3], [0.0, 11.72, 21.22], [2.94, 4.24, 22.16], [-2.94, 7.46, 22.19], [1.47, 2.91, 22.26], [-1.47, 8.81, 22.3], [-0.03, 1.58, 22.31], [0.02, 4.27, 22.38], [-2.9, 5.9, 23.4], [-1.39, 8.82, 24.28], [1.33, 2.84, 24.22], [0.11, 4.38, 24.37], [-0.05, 1.39, 24.22], [-4.63, 5.87, 24.48], [-1.23, 5.85, 24.54], [2.89, 2.93, 25.47], [0.09, 4.28, 26.31], [2.86, 5.54, 25.8], [-0.19, 7.47, 26.34], [1.33, 9.23, 7.38], [-0.07, 10.11, 7.85], [4.41, 5.25, 7.77], [2.41, 8.87, 8.85], [-0.05, 7.13, 9.7], [0.04, 10.37, 9.79], [4.34, 5.88, 9.57], [1.34, 5.91, 10.02], [-3.06, 4.59, 9.93], [2.85, 7.22, 9.79], [-0.01, 8.7, 10.85], [1.6, 5.92, 11.89], [4.25, 5.89, 11.73], [2.97, 7.36, 11.88], [-2.93, 4.43, 11.88], [-1.61, 2.94, 11.97], [1.62, 8.81, 11.97], [-0.08, 5.88, 12.93], [-2.94, 4.28, 13.86], [2.94, 7.49, 13.86], [1.47, 8.83, 13.96], [-1.47, 2.94, 13.96], [0.0, 7.49, 14.05], [0.0, 10.16, 14.05], [2.94, 5.88, 15.0], [-1.34, 2.94, 15.94], [1.34, 8.83, 15.94], [0.0, 10.3, 16.04], [0.0, 7.36, 16.04], [1.34, 5.88, 16.13], [4.55, 5.88, 16.13], [2.94, 8.83, 17.08], [0.0, 7.22, 18.02], [0.0, 10.43, 18.02], [4.41, 5.88, 18.12], [1.47, 5.88, 18.12], [-2.94, 4.55, 18.21], [2.94, 7.22, 18.21], [0.0, 8.83, 19.16], [1.61, 5.88, 20.11], [4.28, 5.88, 20.11], [2.94, 7.36, 20.2], [-2.94, 4.41, 20.2], [-1.61, 2.94, 20.3], [1.61, 8.83, 20.3], [-0.0, 5.89, 21.25], [-2.94, 4.31, 22.21], [2.94, 7.55, 22.16], [1.44, 8.88, 22.3], [-1.47, 2.98, 22.27], [0.01, 7.49, 22.4], [-0.04, 10.17, 22.4], [2.95, 5.9, 23.11], [-1.29, 2.9, 24.25], [1.3, 8.86, 24.27], [-0.13, 10.29, 24.48], [0.08, 7.34, 24.41], [1.44, 5.86, 24.4], [4.45, 5.88, 24.47], [-2.89, 3.16, 25.38], [0.05, 10.47, 26.49], [-3.93, 5.18, 26.29], [2.95, 7.35, 26.33], [-1.5, 6.79, 40.67], [3.22, 3.25, 40.67], [-3.26, 7.37, 38.52], [-0.91, 8.55, 37.79], [-3.85, 5.61, 36.24], [-1.49, 6.79, 35.46], [-2.08, 5.02, 33.33], [-3.26, 7.38, 33.34], [3.23, 3.24, 31.21], [-1.7, 6.83, 30.0], [-3.38, 7.38, 27.43], [-1.18, 5.78, 26.79], [-2.67, 3.26, 40.67], [-3.84, 5.61, 40.67], [1.45, 9.73, 38.52], [-2.08, 5.02, 37.79], [0.86, 7.97, 36.24], [-2.67, 3.26, 35.46], [2.63, 7.38, 33.33], [1.45, 9.73, 33.34], [-3.85, 5.62, 31.25], [-2.67, 3.28, 30.51], [1.59, 9.86, 28.99], [2.63, 7.41, 28.28], [2.03, 5.61, 40.67], [0.87, 7.96, 40.67], [0.27, 6.2, 38.52], [2.62, 7.38, 37.79], [-0.32, 4.43, 36.24], [2.04, 5.61, 35.46], [1.45, 3.85, 33.33], [0.27, 6.2, 33.34], [0.83, 7.95, 31.22], [2.05, 5.58, 30.54], [0.3, 6.23, 29.05], [1.37, 3.9, 27.98], [0.86, 2.08, 40.67], [-0.31, 4.43, 40.67], [-0.91, 2.67, 38.52], [1.45, 3.84, 37.79], [4.39, 6.79, 36.24], [0.86, 2.08, 35.46], [0.27, 0.32, 33.33], [-0.9, 2.67, 33.34], [-0.31, 4.45, 31.2], [0.99, 2.05, 30.2], [-0.92, 2.73, 28.97], [0.13, 0.27, 28.24], [-0.32, 10.32, 40.67], [4.4, 6.79, 40.67], [3.8, 5.02, 38.52], [0.27, 0.31, 37.79], [3.21, 3.26, 36.24], [-0.32, 10.32, 35.46], [-0.9, 8.55, 33.33], [3.8, 5.02, 33.34], [4.42, 6.79, 31.22], [-0.32, 10.31, 30.38], [3.7, 4.99, 28.95], [-0.77, 8.73, 27.95]], "largest_force_eV_per_A": 0.046}, "notes_on_the_results": {"warnings": ["ZnGa₂O₄'s bare levels, and so the dipole, are those of its partly filled plane, and may be far from a real surface's. So may the line-up, where the crystals hardly bond.", "The Fermi level has reached r²SCAN's own conduction band, whose carriers hold it back, so the barriers are less sure. The edges are read just behind the relaxed atoms.", "The joined cell has rearranged, moving an atom of O in ZnGa₂O₄ by 2.8 Å and an atom of Zr in ZrSi₂ by 1.8 Å, and another search could end elsewhere.", "The crystals have begun to react or mix, and the values include that. These atoms have lost at least half of their shortest bonds to their own crystal, and are bonded to the other: 1 O of ZnGa₂O₄ (from Ga to Zr), 1 O of ZnGa₂O₄ (from Zn to Zr) and 1 Zr of ZrSi₂ (from Si to O).", "Alone, the slab of ZnGa₂O₄ has rearranged, moving an atom of O by 2.9 Å. Its bare levels are that slab's, and the work is measured against it.", "Alone, the slab of ZrSi₂ has rearranged, moving an atom of Si by 1.5 Å. Its bare levels are that slab's, and the work is measured against it.", "The joined cell is the search's own, and wasn't started again from the lower bare slabs, so it may not be the lowest. A lower one would have a higher work, and could have another line-up and dipole.", "The comparison with measurements had each search's own bare slabs and joined cell, so it doesn't test a work that is found this way."], "why_null": "Values of bare_work_function_eV and interface_dipole_eV that aren't known to be sound are left out."}, "run_times": ["structure search with the learned potential PET-MAD and D3 (186 atoms): 992 s on 16 vCPUs (AMD EPYC).", "r²SCAN+rVV10 potentials and edges of a bulk crystal in our DFT code (14 atoms): 4 s on 16 vCPUs (AMD EPYC).", "HSE06 band edges of a bulk crystal in our DFT code (14 atoms): 18 s on 16 vCPUs (Intel Xeon).", "r²SCAN+rVV10 relaxation of a slab in our DFT code, 7 runs (60 to 186 atoms): 38 to 563 s each on 16 vCPUs (AMD EPYC, Intel Xeon).", "r²SCAN+rVV10 single point of a slab in our DFT code, 7 runs (60 to 186 atoms): 36 to 557 s each on 16 vCPUs (AMD EPYC, Intel Xeon).", "r²SCAN+rVV10 single point of the table's slab in our DFT code (126 atoms): 208 s on 16 vCPUs (Intel Xeon).", "r²SCAN+rVV10 relaxation of the film that starts from the table's slab in our DFT code (60 atoms): 96 s on 16 vCPUs (Intel Xeon).", "r²SCAN+rVV10 single point of the film that starts from the table's slab in our DFT code (60 atoms): 38 s on 16 vCPUs (Intel Xeon).", "HSE06 band edges of ZnGa₂O₄, at listed points and over the zone, in our DFT code (14 atoms): 19 s on 16 vCPUs (AMD EPYC)."]}